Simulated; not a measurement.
{"formula": "Ga2GeSe4", "space_group": "Cccm", "property": "dielectric response", "method": {"name": "r²SCAN perturbation theory, at 0 K", "program": "dft", "known_error": "In our tests against measurements, in r²SCAN, electronic permittivities of main-group and closed-shell compounds were typically 4% too high (65 crystals)."}, "notes": ["The indices and the reflectance, at normal incidence, hold well below the gap and above the vibrations, and the polarisability is by Clausius and Mossotti's relation. A single permittivity is a mean over directions, and the single index and the reflectance follow from the mean electronic permittivity. The principal indices are listed lowest first, and the birefringence is their spread.", "Tensors have x along a and y in the plane of a and b, and a Born tensor is that of the atom at its site's listed position, with a row for each direction of the field. An element's sites are numbered in the structure's order.", "The listed frequencies are harmonic, at Γ and transverse, with each degenerate set given once, and a negative one is imaginary. Stability away from Γ wasn't calculated.", "The remaining notes are on the crystal's structure and ground state.", "The gap in r²SCAN is typically 20 to 30% too narrow, by our tests."], "values": {"static_permittivity": null, "electronic_permittivity": 11.1, "ionic_permittivity": null, "refractive_index": 3.33, "principal_refractive_indices": [3.218, 3.376, 3.38], "birefringence": 0.162, "reflectance_below_the_gap": 0.289, "electronic_polarisability_Å3_per_formula_unit": 31.1, "static_permittivity_tensor": null, "electronic_permittivity_tensor": [[10.4, 0, 0], [0, 11.4, 0], [0, 0, 11.4]], "born_charges_e": [{"site": "Ga", "mean": 2.78, "tensor": [[3.73, -0.86, 0], [-0.02, 2.38, 0], [0, 0, 2.23]]}, {"site": "Ge", "mean": 5.55, "tensor": [[3.49, 0, 0], [0, 6.51, 0], [0, 0, 6.65]]}, {"site": "Se1", "mean": -2.77, "tensor": [[-2.82, -0.85, 0], [-1.47, -2.94, 0], [0, 0, -2.56]]}, {"site": "Se2", "mean": -2.79, "tensor": [[-2.66, 0.49, 0], [0.41, -2.7, 0], [0, 0, -3.0]]}], "infrared_active_frequencies_cm-1": [-114, -94, -76, 55, 59, 112, 113, 115, 166, 171, 210, 213, 244, 246, 249], "permittivity_that_each_adds": null, "other_optical_frequencies_cm-1": [-120, -102, 69, 72, 81, 82, 86, 93, 94, 95, 98, 99, 115, 155, 156, 201, 203, 205, 212, 214, 214, 266, 289, 290], "highest_polar_longitudinal_frequency_cm-1": 276}, "structure": {"cell": {"a": 6.282, "b": 10.39, "c": 10.378}, "sites": [["Ga", "8l", 0.002, 0.2659, 0], ["Ge", "4a", 0, 0, 0.25], ["Se", "8k", 0.25, 0.25, 0.1778], ["Se", "8l", 0.2253, 0.926, 0]], "relaxed_in": "r²SCAN", "starting_structure": "a guess, made by putting other elements into another crystal's structure, and relaxing or resizing it with learned potentials"}, "ground_state": {"method": "r²SCAN", "program": "dft", "energy_above_hull_meV_per_atom": 128, "magnetic_order": "none"}, "notes_on_the_results": {"notes": ["The static permittivity is too unsure to count as a result. A vibration at Γ is imaginary, at 120i cm⁻¹, so in r²SCAN the crystal would distort, unless zero-point motion or heat holds it. The ions' response holds only at a minimum. Moving the atoms along the vibration at 120i cm⁻¹ would lower the space group to C2/c. From the electrons and the real vibrations alone, the static permittivity would be 17.1 along a, 15.4 along b and 14.5 along c, with a mean of 15.7. That leaves out a polar vibration that came out imaginary or at zero, so a real crystal's value may be far higher for a field along that vibration's dipole.", "The lowest optical vibration's kinetic energy is 86% Ge and 13% Se, and the highest one's 59% Ga and 41% Se.", "By site, the lowest vibration's kinetic energy is 86% Ge and 12% Se1.", "The structure's symmetry forbids piezoelectricity."]}, "run_times": {"this_property": ["r²SCAN DFPT Γ-point phonons, permittivity and Born charges with their ground state (14 atoms, 48 k-points, further k-points of its own for the field's response): 2.2 min on 16 vCPUs (Intel Xeon)."]}}